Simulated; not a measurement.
{"series": "Mn clusters on bare Si(100), with buckled dimers (p(2×2))", "what_changes": "the number of atoms", "about": "These values are gathered from the members' own records, and the series may have further members that aren't given here. A pair of members is compared in the methods that have both. The methods disagree on it if two put it in opposite orders, each by more than any stated margin, and it's otherwise too close to tell if one is within that margin. Signs are counted likewise. A percentage is null where the mean size is within the margin. Agreement between methods doesn't show that they're right.", "quantities": [{"quantity": "heaped less flat, for the whole cluster (positive if flat is lower), in eV", "methods_and_checks": ["Slab DFT in our DFT code, on the lowest flat and heaped clusters that a search with learned potentials and DFT found. Each semilocal method relaxed those, and any hybrid's or VASP's values are single points. A positive binding is a gain. One that breaks or much stretches a bond of the slab counts as reacted, and is used only where no other was found, or where most clusters react. A cluster is heaped if an atom sits on top of others, or stands over 1.2 Å above one and clearly further from the slab, so an upright one counts. Any other is called flat, and can be tilted, puckered or even three-dimensional. Either may be a saddle. This method missed our own marks against measurements. In r²SCAN+rVV10, dimers' binding on metals had a median error of 47% (0.09 eV; always guessing the measured median gives 34%), too strong in 6 of 14, with the right sign in 10 of 11 changes over 0.1 eV. Lone atoms' binding, nearly all on metals, had a median error of 26% (0.53 eV; always guessing the measured median gives 15%), too strong in 21 of 26, with the right sign in 48 of 62 changes over 0.1 eV. Whether the flat cluster of six is the lower gave the observed wetting in 50 of 59 pairs, and wrongly said 'wets' in 9 and 'does not wet' in 0, while guessing that metals alone are wetted gets 50. No nitride, silica or passivated face was among these. The search can miss a form's lowest cluster, and the slab, its mesh or a sheet's cell can be too small. A search of twice the effort from another seed, on 25 random pairs whose surface mostly stays intact, ended over 0.1 eV lower for 8 of 129 structures and as much higher for 1 (by at most 1.2 eV, or 11% of that one's binding against free atoms). It found 6 forms that the first hadn't, and missed 3. With a denser mesh (and a metal one layer thicker) or a wider sheet, the binding per atom of 12 clusters of four against free atoms moved by at most 0.09 eV (2%). Heaped less flat moved by at most 0.11 eV (10% of its mean size), but for one case whose new search missed the lowest heap, by 2.0 eV."], "members": [{"member": "2 atoms", "note": "Its heaped form reaches 2.7 Å deeper than the flat one, into the surface or a hollow of it, and so isn't a mound on top. In HSE06+D3(BJ) a structure is from another search. Its own record lists doubts.", "r²SCAN+rVV10": 0.8, "PBEsol": 0.54, "rev-vdW-DF2": 0.65, "HSE06+D3(BJ)": 1.02}, {"member": "3 atoms", "note": "Its flat form's atoms differ in height by 1.7 Å, so that form isn't a level layer. In HSE06+D3(BJ) a structure is from another search. Its own record lists doubts.", "r²SCAN+rVV10": 0.75, "PBEsol": 0.44, "rev-vdW-DF2": 0.5}, {"member": "4 atoms", "note": "Its flat form's atoms differ in height by 1.7 Å, so that form isn't a level layer. Its heaped form reaches 2.2 Å deeper than the flat one, into the surface or a hollow of it, and so isn't a mound on top. In HSE06+D3(BJ) a structure is from another search. Its own record lists doubts.", "r²SCAN+rVV10": 0.6, "PBEsol": 0.02, "rev-vdW-DF2": 0.42, "HSE06+D3(BJ)": 0.93}, {"member": "5 atoms", "note": "Its flat form's atoms differ in height by 1.8 Å, so that form isn't a level layer. In HSE06+D3(BJ) a structure is from another search. Its own record lists doubts.", "r²SCAN+rVV10": 1.1, "PBEsol": 0.11, "rev-vdW-DF2": 0.63}, {"member": "6 atoms", "note": "Its flat form's atoms differ in height by 1.9 Å, so that form isn't a level layer. In HSE06+D3(BJ) a structure is from another search. Its own record lists doubts.", "r²SCAN+rVV10": 0.92, "PBEsol": 1.0, "rev-vdW-DF2": 0.85, "HSE06+D3(BJ)": 0.78}], "agreement": {"margin": 0.05, "all methods": {"on_each_member's_sign": {"agree": 4, "disagree": 0, "too_close_to_tell": 1}, "on_each_pair's_order": {"agree": 4, "disagree": 5, "too_close_to_tell": 1}}, "PBEsol against r²SCAN+rVV10": {"on_each_member's_sign": {"agree": 4, "disagree": 0, "too_close_to_tell": 1}, "on_each_pair's_order": {"agree": 6, "disagree": 3, "too_close_to_tell": 1}, "mean_difference": -0.412, "mean_absolute_difference_as_percent_of_the_mean_size": 53.2, "mean_absolute_difference_in_changes_between_members_as_percent_of_their_mean_size": 210.3}, "rev-vdW-DF2 against r²SCAN+rVV10": {"on_each_member's_sign": {"agree": 5, "disagree": 0}, "on_each_pair's_order": {"agree": 7, "disagree": 1, "too_close_to_tell": 2}, "mean_difference": -0.224, "mean_absolute_difference_as_percent_of_the_mean_size": 26.9, "mean_absolute_difference_in_changes_between_members_as_percent_of_their_mean_size": 76.9}, "HSE06+D3(BJ) against r²SCAN+rVV10": {"on_each_member's_sign": {"agree": 3, "disagree": 0}, "on_each_pair's_order": {"agree": 1, "disagree": 2}, "mean_difference": 0.137, "mean_absolute_difference_as_percent_of_the_mean_size": 29.7, "mean_absolute_difference_in_changes_between_members_as_percent_of_their_mean_size": 146.9}}}, {"quantity": "binding of the last atom, against a lone adatom, in eV", "methods_and_checks": ["Slab DFT in our DFT code, on the lowest flat and heaped clusters that a search with learned potentials and DFT found. Each semilocal method relaxed those, and any hybrid's or VASP's values are single points. A positive binding is a gain. One that breaks or much stretches a bond of the slab counts as reacted, and is used only where no other was found, or where most clusters react. A cluster is heaped if an atom sits on top of others, or stands over 1.2 Å above one and clearly further from the slab, so an upright one counts. Any other is called flat, and can be tilted, puckered or even three-dimensional. Either may be a saddle. This method missed our own marks against measurements. In r²SCAN+rVV10, dimers' binding on metals had a median error of 47% (0.09 eV; always guessing the measured median gives 34%), too strong in 6 of 14, with the right sign in 10 of 11 changes over 0.1 eV. Lone atoms' binding, nearly all on metals, had a median error of 26% (0.53 eV; always guessing the measured median gives 15%), too strong in 21 of 26, with the right sign in 48 of 62 changes over 0.1 eV. Whether the flat cluster of six is the lower gave the observed wetting in 50 of 59 pairs, and wrongly said 'wets' in 9 and 'does not wet' in 0, while guessing that metals alone are wetted gets 50. No nitride, silica or passivated face was among these. The search can miss a form's lowest cluster, and the slab, its mesh or a sheet's cell can be too small. A search of twice the effort from another seed, on 25 random pairs whose surface mostly stays intact, ended over 0.1 eV lower for 8 of 129 structures and as much higher for 1 (by at most 1.2 eV, or 11% of that one's binding against free atoms). It found 6 forms that the first hadn't, and missed 3. With a denser mesh (and a metal one layer thicker) or a wider sheet, the binding per atom of 12 clusters of four against free atoms moved by at most 0.09 eV (2%). Heaped less flat moved by at most 0.11 eV (10% of its mean size), but for one case whose new search missed the lowest heap, by 2.0 eV."], "members": [{"member": "2 atoms", "note": "In r²SCAN+rVV10 the lone adatom has sunk into the surface, while 2 of the 2 atoms of the cluster that the energies use lie over 1.5 Å higher. So its bindings against lone adatoms include the cost of bringing those up, and don't say how atoms bind when they meet on top of the surface. Its heaped form reaches 2.7 Å deeper than the flat one, into the surface or a hollow of it, and so isn't a mound on top. In HSE06+D3(BJ) a structure is from another search. Its own record lists doubts.", "r²SCAN+rVV10": -0.48, "PBEsol": -3.32, "rev-vdW-DF2": -1.99, "HSE06+D3(BJ)": 0.73}, {"member": "4 atoms", "note": "In r²SCAN+rVV10 the lone adatom has sunk into the surface, while 3 of the 4 atoms of the cluster that the energies use lie over 1.5 Å higher. So its bindings against lone adatoms include the cost of bringing those up, and don't say how atoms bind when they meet on top of the surface. Its flat form's atoms differ in height by 1.7 Å, so that form isn't a level layer. Its heaped form reaches 2.2 Å deeper than the flat one, into the surface or a hollow of it, and so isn't a mound on top. In HSE06+D3(BJ) a structure is from another search. Its own record lists doubts.", "r²SCAN+rVV10": -0.11, "PBEsol": -1.15, "rev-vdW-DF2": -0.44}, {"member": "5 atoms", "note": "In r²SCAN+rVV10 the lone adatom has sunk into the surface, while 4 of the 5 atoms of the cluster that the energies use lie over 1.5 Å higher. So its bindings against lone adatoms include the cost of bringing those up, and don't say how atoms bind when they meet on top of the surface. Its flat form's atoms differ in height by 1.8 Å, so that form isn't a level layer. In HSE06+D3(BJ) a structure is from another search. Its own record lists doubts.", "r²SCAN+rVV10": 0.19, "PBEsol": -1.44, "rev-vdW-DF2": -0.84}, {"member": "6 atoms", "note": "In r²SCAN+rVV10 the lone adatom has sunk into the surface, while 4 of the 6 atoms of the cluster that the energies use lie over 1.5 Å higher. So its bindings against lone adatoms include the cost of bringing those up, and don't say how atoms bind when they meet on top of the surface. Its flat form's atoms differ in height by 1.9 Å, so that form isn't a level layer. In HSE06+D3(BJ) a structure is from another search. Its own record lists doubts.", "r²SCAN+rVV10": 0.05, "PBEsol": -0.39, "rev-vdW-DF2": -0.23}], "agreement": {"margin": 0.05, "all methods": {"on_each_member's_sign": {"agree": 1, "disagree": 2, "too_close_to_tell": 1}, "on_each_pair's_order": {"agree": 4, "disagree": 2}}, "PBEsol against r²SCAN+rVV10": {"on_each_member's_sign": {"agree": 2, "disagree": 1, "too_close_to_tell": 1}, "on_each_pair's_order": {"agree": 4, "disagree": 2}, "mean_difference": -1.49, "mean_absolute_difference_as_percent_of_the_mean_size": 716.9, "mean_absolute_difference_in_changes_between_members_as_percent_of_their_mean_size": 359.0}, "rev-vdW-DF2 against r²SCAN+rVV10": {"on_each_member's_sign": {"agree": 2, "disagree": 1, "too_close_to_tell": 1}, "on_each_pair's_order": {"agree": 4, "disagree": 2}, "mean_difference": -0.787, "mean_absolute_difference_as_percent_of_the_mean_size": 379.5, "mean_absolute_difference_in_changes_between_members_as_percent_of_their_mean_size": 202.3}}}]}